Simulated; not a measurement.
{"material": "amorphous Ge₃₇Si₈Se₅₅", "family": "chalcogenide glasses", "design": {"Ge": 37, "As": 0, "Sb": 0, "Si": 8, "Ga": 0, "chalcogens": {"Se": 100}}, "nominal_atomic_percent": {"Ge": 37, "Si": 8, "Se": 55.0}, "method": "One small cell of this glass, which a learned potential quenched from the melt. r²SCAN-D3 in the DFT code relaxed the atoms without spin, in a cell whose volume the potential had set, and HSE06 was run on the result. A gap lies between a cell's highest filled and lowest empty levels at Γ. The gap without tail states leaves about four orbitals per hundred atoms out of each band. The formation energy is from the elements' crystals, with no correction. The quench is many orders of magnitude faster than any real melt's, and the glass has no hydrogen or pores, so a deposited film may be denser or lighter. This composition may crystallise or unmix when it is really melted. In tests r²SCAN-D3 lowered the potential's resting cells by 20 to 75 meV/atom, so the potential's structures are approximate.", "check_against_measurements": "None of these values has been checked against measurements.", "atoms_in_the_cell": {"Ge": 30, "Se": 44, "Si": 6}, "shows_crystalline_order": false, "formation_energy_ev_per_atom": -0.187, "r2scan_gap_ev": 0.892, "r2scan_gap_without_tail_states_ev": 1.604, "hse06_gap_ev": 1.243, "hse06_gap_without_tail_states_ev": 1.988, "relaxation": {"converged": true, "steps": 13, "energy_change_ev": -2.696, "largest_force_left_ev_per_angstrom": 0.038}, "structure_from_the_learned_potential": {"cubic_cell_side_angstrom": 13.071, "positions_angstrom": {"Ge": [[3.15, 4.642, 10.308], [1.527, 6.731, 10.846], [11.373, 12.797, 10.648], [3.262, 4.946, 6.812], [0.162, 0.784, 4.928], [6.873, 2.763, 5.057], [8.601, 11.012, 6.921], [0.326, 6.434, 5.487], [1.986, 8.858, 0.296], [7.03, 11.171, 10.147], [5.014, 9.877, 7.491], [5.233, 8.189, 3.833], [12.013, 12.778, 0.072], [11.232, 8.574, 12.401], [8.083, 7.056, 0.992], [12.763, 3.264, 9.89], [11.049, 12.273, 6.529], [5.385, 9.331, 0.711], [12.692, 4.876, 2.108], [9.062, 4.193, 2.164], [11.517, 7.084, 8.907], [4.337, 3.166, 12.114], [8.969, 11.128, 1.156], [9.119, 1.979, 8.539], [3.066, 13.048, 8.271], [9.434, 4.532, 8.186], [0.87, 10.713, 5.569], [2.711, 8.95, 6.127], [2.121, 9.847, 2.744], [11.457, 1.514, 1.841]], "Se": [[6.056, 4.54, 3.517], [11.792, 8.307, 5.08], [4.848, 5.724, 8.74], [6.975, 2.783, 9.616], [0.443, 2.15, 3.022], [0.407, 9.201, 11.474], [3.85, 9.741, 12.091], [8.527, 0.259, 0.357], [2.161, 6.469, 0.111], [11.91, 1.523, 6.724], [0.702, 0.216, 9.732], [2.239, 12.843, 5.632], [3.369, 3.182, 1.26], [11.302, 10.587, 1.038], [10.395, 1.99, 10.709], [9.328, 10.316, 9.326], [1.459, 7.417, 7.504], [9.024, 6.563, 9.723], [4.746, 2.749, 6.543], [1.326, 12.506, 0.289], [2.69, 7.677, 3.899], [7.689, 4.967, 6.524], [9.485, 1.92, 3.548], [12.104, 7.368, 1.495], [4.03, 0.863, 11.299], [3.053, 10.664, 8.764], [4.644, 10.463, 2.725], [5.767, 0.961, 2.956], [12.622, 10.832, 7.618], [8.261, 11.448, 3.413], [6.077, 8.808, 9.639], [6.624, 3.293, 13.018], [10.821, 4.998, 3.895], [11.587, 5.177, 7.327], [8.036, 8.621, 6.465], [6.446, 12.037, 7.769], [2.117, 3.462, 8.484], [12.307, 5.684, 10.884], [0.944, 2.954, 12.052], [11.984, 11.924, 4.203], [7.691, 9.544, 12.923], [5.499, 7.073, 1.506], [11.01, 3.636, 0.617], [8.674, 7.973, 3.195]], "Si": [[10.797, 7.233, 3.367], [8.137, 8.428, 8.709], [1.777, 0.87, 11.64], [7.993, 0.477, 2.58], [6.108, 3.971, 7.908], [5.526, 3.023, 1.906]]}}, "structure_relaxed_by_dft": {"cubic_cell_side_angstrom": 13.071, "positions_angstrom": {"Ge": [[3.135, 4.829, 10.432], [1.79, 7.105, 10.711], [11.627, 12.805, 10.381], [3.098, 4.925, 6.872], [13.056, 0.645, 5.086], [6.636, 2.698, 5.092], [9.037, 10.55, 6.816], [0.156, 6.311, 5.392], [2.019, 9.118, 0.205], [7.097, 11.119, 9.839], [5.265, 9.506, 7.424], [4.948, 7.844, 3.63], [12.095, 13.031, 12.952], [11.208, 8.722, 12.482], [8.172, 7.126, 0.944], [12.863, 3.492, 9.868], [10.994, 12.374, 7.88], [5.4, 9.443, 0.605], [12.636, 4.681, 2.047], [9.078, 4.351, 2.036], [11.617, 7.041, 8.788], [4.355, 3.249, 12.135], [8.85, 11.389, 1.123], [9.01, 1.842, 8.573], [3.138, 12.901, 8.255], [9.522, 4.344, 8.119], [0.746, 10.701, 5.775], [2.662, 8.933, 5.809], [2.131, 9.909, 2.666], [11.356, 1.336, 2.025]], "Se": [[5.847, 4.653, 3.694], [11.758, 8.3, 5.081], [4.83, 5.71, 8.638], [7.038, 2.897, 9.796], [0.336, 2.187, 3.292], [0.312, 9.511, 11.576], [3.922, 10.038, 11.985], [8.247, 0.462, 0.3], [2.267, 6.767, 0.04], [11.96, 1.446, 6.977], [0.987, 0.211, 9.76], [2.15, 12.804, 5.778], [3.263, 3.524, 1.229], [11.168, 10.848, 0.916], [10.252, 1.719, 10.661], [9.428, 10.024, 9.382], [1.499, 7.303, 7.271], [9.183, 6.282, 9.802], [4.678, 2.566, 6.804], [1.368, 12.618, 0.364], [2.423, 7.502, 3.44], [7.653, 4.755, 6.556], [8.985, 2.283, 3.547], [12.1, 7.371, 1.415], [4.186, 0.907, 11.547], [3.192, 10.46, 8.489], [4.685, 10.362, 2.71], [5.46, 1.089, 2.835], [12.671, 10.582, 7.855], [8.195, 11.715, 3.381], [6.227, 8.681, 9.794], [6.611, 3.482, 0.092], [10.755, 5.098, 3.812], [11.729, 5.023, 7.28], [8.174, 8.084, 6.595], [6.729, 11.625, 7.351], [2.102, 3.467, 8.708], [12.627, 5.898, 10.796], [1.022, 3.006, 12.068], [12.188, 11.692, 4.254], [7.711, 9.743, 12.841], [5.6, 7.107, 1.176], [10.974, 3.438, 0.614], [8.645, 8.122, 3.134]], "Si": [[10.765, 7.362, 3.286], [8.226, 8.116, 8.803], [1.917, 0.922, 11.713], [7.687, 0.708, 2.504], [6.072, 3.855, 8.022], [5.35, 3.277, 1.988]]}}, "run_times": ["a learned potential's quench at 0.5 K/ps in LAMMPS, 4 melts to a run, 4 runs (400 atoms): 4,541 to 6,387 s each on 4 vCPUs (AMD EPYC, Intel Xeon).", "a learned potential's quench of 6 small cells in LAMMPS (78 atoms): 339 s on 4 vCPUs (Intel Xeon).", "r²SCAN-D3 relaxation, 6 runs (78 to 82 atoms): 79 to 149 s each on 16 vCPUs (AMD EPYC).", "r²SCAN-D3 single point, 6 runs (78 to 82 atoms): 10 to 35 s each on 16 vCPUs (AMD EPYC, Intel Xeon).", "HSE06 single point, 6 runs (78 to 82 atoms): 24 to 70 s each on 16 vCPUs (AMD EPYC, Intel Xeon)."]}